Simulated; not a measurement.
{"series": "The ideal strength of diamond-cubic Ge in tension along [1 1 1], with a guest on 1 of 8 Ge sites", "what_changes": "the guest", "about": "These values are gathered from the members' own records, and the series may have further members that aren't given here. A pair of members is compared in the methods that have both. The methods disagree on it if two put it in opposite orders, each by more than any stated margin, and it's otherwise too close to tell if one is within that margin. Signs are counted likewise. A percentage is null where the mean size is within the margin. Agreement between methods doesn't show that they're right.", "quantities": [{"quantity": "the peak stress, in GPa", "methods_and_checks": ["The ideal strength is the first peak of the true stress against the engineering strain, along a path that keeps the cell's periodicity and the symmetry that the load leaves. It is an upper bound for a crystal with no defects, and real ones usually fail far below it. But where a guest's first peak comes at under 65% of the strain of the pure host's, its path is followed on, and a clearly higher peak is given in its place, unless the cell keeps a strain of over 5% along the load, or a change in energy of over 0.2 eV, once it's unloaded from there. Each functional followed its own path in VASP 6.6.1 (a patched build), but any value of HSE06's is an estimate from a single point. Earlier instabilities were tested only in the pure host. Values of this sort haven't been checked against measurements."], "members": [{"member": "Si", "note": "HSE06's estimate is rough, since on its coarser k-mesh the same estimate of r²SCAN's own stress is 19% off.", "r2SCAN": 15.4, "PBEsol": 14.4, "RPBE": 11.7, "HSE06": 16.5}, {"member": "Sn", "note": "HSE06's estimate is rough, since on its coarser k-mesh the same estimate of r²SCAN's own stress is 18% off.", "r2SCAN": 12.9, "PBEsol": 12.0, "RPBE": 9.69, "HSE06": 13.9}], "agreement": {"margin": 0.2, "all methods": {"on_each_member's_sign": {"agree": 2, "disagree": 0}, "on_each_pair's_order": {"agree": 1, "disagree": 0}}, "PBEsol against r2SCAN": {"on_each_member's_sign": {"agree": 2, "disagree": 0}, "on_each_pair's_order": {"agree": 1, "disagree": 0}, "mean_difference": -0.95, "mean_absolute_difference_as_percent_of_the_mean_size": 6.7, "mean_absolute_difference_in_changes_between_members_as_percent_of_their_mean_size": 4.0}, "RPBE against r2SCAN": {"on_each_member's_sign": {"agree": 2, "disagree": 0}, "on_each_pair's_order": {"agree": 1, "disagree": 0}, "mean_difference": -3.46, "mean_absolute_difference_as_percent_of_the_mean_size": 24.4, "mean_absolute_difference_in_changes_between_members_as_percent_of_their_mean_size": 19.6}, "HSE06 against r2SCAN": {"on_each_member's_sign": {"agree": 2, "disagree": 0}, "on_each_pair's_order": {"agree": 1, "disagree": 0}, "mean_difference": 1.05, "mean_absolute_difference_as_percent_of_the_mean_size": 7.4, "mean_absolute_difference_in_changes_between_members_as_percent_of_their_mean_size": 4.0}}}, {"quantity": "the peak stress's change from the pure host's, in per cent", "methods_and_checks": ["The ideal strength is the first peak of the true stress against the engineering strain, along a path that keeps the cell's periodicity and the symmetry that the load leaves. It is an upper bound for a crystal with no defects, and real ones usually fail far below it. But where a guest's first peak comes at under 65% of the strain of the pure host's, its path is followed on, and a clearly higher peak is given in its place, unless the cell keeps a strain of over 5% along the load, or a change in energy of over 0.2 eV, once it's unloaded from there. Each functional followed its own path in VASP 6.6.1 (a patched build), but any value of HSE06's is an estimate from a single point. Earlier instabilities were tested only in the pure host. Values of this sort haven't been checked against measurements."], "members": [{"member": "Si", "note": "HSE06's estimate is rough, since on its coarser k-mesh the same estimate of r²SCAN's own stress is 19% off.", "r2SCAN": 5.5, "PBEsol": 5.9, "RPBE": 7.8}, {"member": "Sn", "note": "HSE06's estimate is rough, since on its coarser k-mesh the same estimate of r²SCAN's own stress is 18% off.", "r2SCAN": -11.1, "PBEsol": -12.0, "RPBE": -10.9}], "agreement": {"margin": 2.0, "all methods": {"on_each_member's_sign": {"agree": 2, "disagree": 0}, "on_each_pair's_order": {"agree": 1, "disagree": 0}}, "PBEsol against r2SCAN": {"on_each_member's_sign": {"agree": 2, "disagree": 0}, "on_each_pair's_order": {"agree": 1, "disagree": 0}, "mean_difference": -0.25, "mean_absolute_difference_as_percent_of_the_mean_size": 7.8, "mean_absolute_difference_in_changes_between_members_as_percent_of_their_mean_size": 7.8}, "RPBE against r2SCAN": {"on_each_member's_sign": {"agree": 2, "disagree": 0}, "on_each_pair's_order": {"agree": 1, "disagree": 0}, "mean_difference": 1.25, "mean_absolute_difference_as_percent_of_the_mean_size": 15.1, "mean_absolute_difference_in_changes_between_members_as_percent_of_their_mean_size": 12.7}}}]}